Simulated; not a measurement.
{"property": "segregation of a dopant, solute or vacancy to a planar fault", "host": "GaSb", "host_structure": "zinc-blende", "fault": "antiphase boundary on (1 1 0)", "guest": "In on a site of Ga, neutral", "series": ["Guests on sites of Ga at the antiphase boundary on (1 1 0) in zinc-blende GaSb"], "definition": "A segregation energy is that of the cell with the guest at a site, less that with it at the reference, 7.6 Å from the fault's middle. A negative one means that the fault binds the guest. The two elements change places across the boundary, so that as built like atoms bond, as many of each. The record is for this charge alone, which needn't be the stable one.", "method": "r²SCAN in VASP 6.6.1, with plane waves and PAW, in a fixed periodic cell of 128 sites, in which the faults lie 17 Å apart and the guest 10.6 Å from its images. The learned potential PET-MAD, which knows no charge, relaxed 16 starts, with the guest or its neighbours pushed off each site. r²SCAN relaxed every atom, from each ideal site, shaken and without symmetry. It took the PAW files Sb_GW, Ga and In_d, and our own optimiser moved the atoms. Any Bader charges are critic2's, on VASP's grid, and any moments are within the PAW spheres. The plane waves had a cutoff of 350 eV, with Gaussian smearing of 0.01 eV, and energies are taken to zero width. The k-mesh was 2×2×1, shifted off Γ. Each final structure was run with and without spin, unless it had closed shells and a gap of over 0.4 eV, and the lower state kept. HSE06 and PBEsol repeated the main sites as single points on r²SCAN's structures, at 350 and 350 eV. The structures were scaled by 0.999 for PBEsol, which brings the pure host to that functional's own volume. HSE06 began from r²SCAN's spin, at the one k-point (¼, ¼, ¼) and with a coarser grid for the orbitals, and its energies add r²SCAN's change from those to its own mesh and grid. There is no spin–orbit coupling, and no vibration or temperature. Neighbours are listed out to 3.24 Å, or to 1.22 times the nearest one's distance if that is more. The clean fault's and the perfect crystal's values are from smaller cells, with their own meshes and cutoffs.", "known_errors": "No segregation energy has been checked against a measurement. Wider or longer cells moved ten guests' energies by 0.003 eV (3%) on average, and at most by 0.019. A search with about three times the starts, and harder shakes, changed one of 32 cases drawn at random by over 0.01 eV: an interstitial H, by 0.08. None of those guests had a lone pair. Any checks and tests that are quoted were made in another program, our DFT code, on like cells. On 33 cases in semiconductors, the two programs' segregation energies differed on average by 0.005 eV (2%) in r²SCAN and 0.004 (2%) in HSE06, and at most by 0.04 of 1.5 eV.", "segregation_energy_on_the_site_nearest_the_fault's_middle_eV": {"r2SCAN": 0.069, "HSE06": 0.069, "PBEsol": 0.052}, "agreement": "The methods agree on the sign. They span 0.017, or 27% of their mean size.", "lowest_site_near_the_fault": {"height_ang": -3.27, "segregation_energy_eV": {"r2SCAN": -0.003, "HSE06": -0.004, "PBEsol": -0.004}}, "sites": [{"height_ang": -0.99, "segregation_energy_eV": {"r2SCAN": 0.069, "HSE06": 0.069, "PBEsol": 0.052}, "r2SCAN": {"without_the_guest": {"neighbours_ang": "1 Ga at 2.433, 3 Sb at 2.671"}, "neighbours_ang": "1 Ga at 2.567, 3 Sb at 2.809", "move_off_the_site_ang": 0.02, "bader_charge_e": 0.4, "gap_on_a_mesh_that_misses_the_band_edges_eV": 1.23}}, {"height_ang": -3.27, "segregation_energy_eV": {"r2SCAN": -0.003, "HSE06": -0.004, "PBEsol": -0.004}, "r2SCAN": {"without_the_guest": {"neighbours_ang": "2 Sb at 2.652, 1 Sb at 2.658, 1 Sb at 2.670"}, "neighbours_ang": "2 Sb at 2.787, 1 Sb at 2.793, 1 Sb at 2.805", "move_off_the_site_ang": 0.0, "bader_charge_e": 0.5, "gap_on_a_mesh_that_misses_the_band_edges_eV": 1.23}}, {"height_ang": -5.43, "segregation_energy_eV": {"r2SCAN": 0.006}, "r2SCAN": {"without_the_guest": {"neighbours_ang": "4 Sb at 2.655"}, "neighbours_ang": "4 Sb at 2.790", "move_off_the_site_ang": 0.0, "bader_charge_e": 0.5, "gap_on_a_mesh_that_misses_the_band_edges_eV": 1.23}}, {"height_ang": -7.59, "role": "the reference", "stands_at_eV": 0.0, "r2SCAN": {"without_the_guest": {"neighbours_ang": "4 Sb at 2.656"}, "neighbours_ang": "3 Sb at 2.790, 1 Sb at 2.793", "move_off_the_site_ang": 0.0, "bader_charge_e": 0.5, "gap_on_a_mesh_that_misses_the_band_edges_eV": 1.23}}], "relaxation_volume_at_the_reference_from_the_cell's_pressure_r2SCAN_ang3": 11.5, "clean_fault_r2SCAN": {"energy_mJ_per_m2": 201, "expansion_along_the_normal_ang": 0.016, "volume_for_each_site_ang3": 28.86}, "perfect_crystal_r2SCAN": {"space_group": "F-43m (216)", "unstrained_cell_to_which_the_indices_refer": {"a_ang": 6.133, "b_ang": 6.133, "c_ang": 6.133, "alpha": 90.0, "beta": 90.0, "gamma": 90.0}, "bulk_modulus_at_fixed_shape_and_sites_GPa": 54, "unstrained_gap_on_its_own_denser_mesh_eV": 0.44}, "structures_r2SCAN": {"about": "The atoms are those nearest the guest, in Å from it, with z along the fault's normal.", "cell_ang": [[8.673, -6.133, 0.0], [8.673, 6.133, 0.0], [0.0, 0.0, 34.724]], "at_a_height_of_-0.99_ang": ["In 0.000 0.000 0.000", "Ga 0.000 -1.501 2.082", "Sb 0.000 -1.462 -2.395", "Sb 2.265 1.649 -0.204", "Sb -2.266 1.649 -0.204", "Sb 0.000 -0.005 4.275", "Sb -2.192 -2.999 2.171", "Sb 2.192 -2.999 2.171", "Ga -2.182 -2.947 -2.332", "Ga 2.181 -2.947 -2.332", "Ga 4.363 0.023 -0.011", "Ga -4.363 0.023 -0.011", "Sb 2.182 3.189 2.164", "Sb -2.182 3.189 2.164", "Ga 0.000 0.122 -4.507", "Ga 2.189 3.244 -2.329", "Ga -2.190 3.244 -2.329"], "at_the_reference": ["In 0.000 0.000 0.000", "Sb 2.270 1.619 -0.006", "Sb -2.272 1.619 -0.006", "Sb -0.001 -1.604 -2.285", "Sb -0.001 -1.608 2.284", "Ga -0.001 0.028 4.364", "Ga 4.365 0.009 -0.003", "Ga -4.366 0.007 -0.003", "Ga -2.186 -3.095 2.190", "Ga 2.184 -3.095 2.191", "Ga -2.185 -3.091 -2.200", "Ga 2.184 -3.091 -2.201", "Ga -2.191 3.097 2.186", "Ga 2.189 3.098 2.186", "Ga 2.188 3.098 -2.197", "Ga -2.190 3.098 -2.197", "Ga -0.001 0.000 -4.387"]}, "run_times": ["r²SCAN relaxation of the perfect crystal, in VASP (2 atoms): 129 s on 16 vCPUs (AMD EPYC).", "a search of a boundary's structures on the learned potential PET-MAD (32 atoms): 47 s on 16 vCPUs (AMD EPYC).", "r²SCAN relaxation of a fault, with single points of it and of the perfect crystal, in VASP (32 atoms): 2,581 s on 32 vCPUs (AMD EPYC).", "a search of a guest's sites and forms on the learned potential PET-MAD (128 atoms): 55 s on 16 vCPUs (Intel Xeon).", "r²SCAN runs of the wide cell without a guest, in VASP, 2 runs (128 atoms): 396 to 2,312 s each on 32 vCPUs (AMD EPYC).", "r²SCAN relaxation and single point of a guest at one site, in VASP, 4 runs (128 atoms): 1,114 to 1,815 s each on 32 vCPUs (AMD EPYC, Intel Xeon).", "HSE06 single points on r²SCAN's structures, in VASP, 3 runs (128 atoms): 1,069 to 1,742 s each on 32 vCPUs (AMD EPYC).", "PBEsol search for the perfect crystal's volume, in VASP (2 atoms): 32 s on 16 vCPUs (AMD EPYC).", "PBEsol single points on r²SCAN's structures, in VASP, 3 runs (128 atoms): 198 to 228 s each on 32 vCPUs (AMD EPYC, Intel Xeon)."]}